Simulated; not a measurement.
{"material": "C2/c LiTa₃O₈(110) on P4₃2₁2 SiO₂(001)", "family": "junctions of semiconductors and insulators", "design": {"substrate": "SiO2 P4_32_12", "film": "LiTa3O8", "fit": 1}, "method": "One abrupt interface between two stoichiometric slabs in vacuum, at 0 K, with the film strained to the substrate. Indices are on the axes of each space group's standard setting. Each crystal was relaxed beforehand in r²SCAN+rVV10 in VASP. The learned potential PET-MAD ranked its faces and endings, and with D3 chose the arrangement, and but for magnetic metals and some other magnets set the film's thinning and inner displacements and each slab's far face, which DFT holds as they are. r²SCAN+rVV10 in our DFT code (PAW, 480 eV, dipole correction) relaxed up to 6 Å on each side of the interface, and the same atoms of each slab alone, for up to three pairs of endings. The values are those of the pair with the highest work of separation less the cost of its two cuts, which is the potential's less what the bare slabs gain in DFT. That pair's bare substrate is then looked up in a table, made once beforehand, of the slabs that this library's calculations relaxed for the same cut of that face. The lowest in the same cell and on the same k-mesh is taken, unless one on another mesh, or in a smaller cell that tiles this one, is clearly lower. Any with more paired anions is passed over. The table's slab is run as it stands, in this cell and on this k-mesh, and here it's 0.29 J/m² lower than the search's own. So the work of separation, the substrate's bare levels and the dipole are that slab's. The bare film is the search's own, and may not be its lowest. The field that carries the joined cell's band edges to the interface is still fitted with the search's own slab. Band edges are those of the unstrained bulk crystals in HSE06, plus any spin–orbit shift, lined up by the atoms' potentials in each slab's middle, and followed to the interface along any field there. The spin–orbit shifts of LiTa₃O₈ are from r²SCAN in VASP.", "check_against_measurements": {"summary": "The valence offsets were compared with published measurements on 103 pairs, whatever face was measured, and the conduction offsets on 40, many of them derived from measured gaps. They were 0.91 and 0.93 eV off (root mean square). Half of the valence offsets were within 0.38 eV, but 19 missed by over 1 eV, and the worst by 3.9 eV. Sorted afterwards, those with a face that is said to be made neutral by a partly filled plane, or with a warning of a field, did no better than predicting no change, and those with a gap of over 6 eV were about 1.2 eV off. The work and the dipole are unchecked. About a fifth of the library was added after this comparison: most of its magnets, ordered alloys and semimetals, every crystal of over 24 atoms, and those with Pr, Nd or a noble gas.", "properties": {"valence offset": {"bar": "missed, with a mean error in a change of 0.92 eV, against a bar of 0.35 and 1.76 for predicting no change", "least_change_taken_as_resolved": "0.95 eV"}, "conduction offset": {"bar": "missed, with a mean error in a change of 0.70 eV, against a bar of 0.35 and 1.42 for predicting no change", "least_change_taken_as_resolved": "0.95 eV"}}}, "warnings": ["Only those faces of SiO₂ that have small cells were tried, so it may have one of lower energy.", "This form of SiO₂ is keatite, and not cristobalite.", "Nothing tests how far the two crystals would react in time, or whether this interface could be grown. Other faces, endings or oxygen contents can give very different values."], "caution": "Some of these results are doubtful; see the notes after them.", "substrate": {"formula": "SiO2", "space_group": "P4_32_12", "lattice_lengths_A": [7.518, 7.518, 8.595], "face": "(001)", "cells_in_the_ending": 1, "outer_planes_before_relaxing": "O, O at 0.5 Å, O at 0.8 Å, Si₃ at 1.3 Å (the cut goes through a plane of O₂, and leaves it partly filled, with O)", "on_the_relaxed_bare_face": "each element's outermost atom lies at a depth of 0.0 Å for O and 1.1 Å for Si", "hse06_gap_eV": 7.59, "r2scan_rvv10_gap_without_spin_orbit_coupling_eV": 6.26, "spin_orbit_coupling_included": false, "bare_ionisation_energy_eV": null, "bare_electron_affinity_eV": null}, "film": {"formula": "LiTa3O8", "space_group": "C2/c", "lattice_lengths_A": [9.385, 11.5, 5.027], "face": "(110)", "cells_in_the_ending": 1, "outer_planes_before_relaxing": "O, O at 1.3 Å, LiTaO at 1.8 Å, O at 2.1 Å (the cut goes through a plane of O₂, and leaves it partly filled, with O)", "on_the_relaxed_bare_face": "each element's outermost atom lies at a depth of 0.0 Å for O, 1.6 Å for Ta and 2.2 Å for Li", "note": "The lattice lengths are the unstrained crystal's, and the bare levels the strained film's.", "hse06_gap_eV": 4.9, "r2scan_rvv10_gap_without_spin_orbit_coupling_eV": 3.9, "spin_orbit_coupling_included": true, "bare_ionisation_energy_eV": 9.95, "bare_electron_affinity_eV": 5.05}, "fit": "3 cells of LiTa₃O₈(110) on 2 of SiO₂(001), with [1-10] along [100], in 113.0 Å² and 378 atoms; the film is strained by +1.4% and −0.4% in the plane and −0.2% along its normal", "values": {"valence_offset_eV": 0.62, "conduction_offset_eV": -2.08, "work_of_separation_J_per_m2": 1.95, "shortest_distance_across_A": 1.61, "interface_dipole_eV": null, "alignment": "straddling (type I), with the lower conduction edge in LiTa₃O₈ and the higher valence edge in LiTa₃O₈"}, "standard_errors": {}, "definitions": {"valence_offset_eV": "The film's valence edge less the substrate's.", "conduction_offset_eV": "The film's conduction edge less the substrate's.", "work_of_separation_J_per_m2": "The energy to part the interface into two relaxed slabs, with the film still strained.", "shortest_distance_across_A": "The shortest distance between an atom of the substrate and one of the film.", "interface_dipole_eV": "How far joining raises the film's levels against the substrate's, from where a common vacuum level puts them."}, "search": ["the learned potential PET-MAD, with D3's dispersion, relaxed 128 placings of 4 pairs of endings, and has a work of separation of 2.24 J/m² for this one, against its own bare slabs", "SiO₂ ends, before relaxing and in one cell of its face, in O, O at 0.5 Å, O at 0.8 Å, Si₃ at 1.3 Å (the cut goes through a plane of O₂, and leaves it partly filled, with O)", "LiTa₃O₈ ends, before relaxing and in one cell of its face, in O, O at 1.3 Å, LiTaO at 1.8 Å, O at 2.1 Å (the cut goes through a plane of O₂, and leaves it partly filled, with O)"], "other_endings": ["with SiO₂ ending in O, O at 0.5 Å, O at 0.9 Å, Si₃ at 1.3 Å (the cut goes through a plane of O₂, and leaves it partly filled, with O), the search's own cells rank 0.53 J/m² behind in the same DFT, and that pair was taken no further", "with SiO₂ ending in O, O at 0.5 Å, O at 0.9 Å, Si₃ at 1.3 Å (the cut goes through a plane of O₂, and leaves it partly filled, with O) and LiTa₃O₈ ending in Li, O at 0.6 Å, O at 1.8 Å, TaO at 2.4 Å (the cut goes through a plane of O₂, and leaves it partly filled, with O), the search's own cells rank 1.24 J/m² behind in the same DFT, and that pair was taken no further"], "bonding": "shortest distance across 1.61 Å (O–Si, the film's atom first); contacts within 1.17 times their covalent radii and 0.7 Å of both atoms' shortest: O–Si 3.5 per nm² at 1.61–1.67 Å, Ta–O 2.7 per nm² at 1.72–2.04 Å, Li–O 1.8 per nm² at 1.99–2.03 Å", "structure": {"cell_A": [[7.518, 0.0, 0.0], [0.0, 15.036, 0.0], [0.0, 0.0, 56.0]], "symbols": "O O O Si Si Si O O O O O O Si Si Si O O O O O O Si Si Si O O O O O O Si Si Si O O O O O O Si Si Si O O O O O O Si Si Si O O O O O O Si Si Si O O O O O O Si Si Si O O O O O O Si Si Si O O O O O O Si Si Si O O O O O O Si Si Si O O O O O O Si Si Si O O O O O O Si Si Si O O O O O O Si Si Si O O O O O O Si Si Si O O O O O O Si Si Si O O O O O O Si Si Si O O O O O O Si Si Si O O O O O Ta Li O O O O Ta Ta O O O O Ta Ta O O O O Li Ta O O O O Ta Li O O O O Ta Ta O O O O Ta Ta O O O O Li Ta O O O O Ta Li O O O O Ta Ta O O O O Ta Ta O O O O Li Ta O O O O Ta Li O O O O Ta Ta O O O O Ta Ta O O O O Li Ta O O O O Ta Li O O O O Ta Ta O O O O Ta Ta O O O O Li Ta O O O O Ta Li O O O O Ta Ta O O O O Ta Ta O O O O Li Ta O O O O Ta Li O O O O Ta Ta O O O O Ta Ta O O O O Li Ta O O O O Ta Li O O O O Ta Ta O O O O Ta Ta O O O O Li Ta O O O O Ta Li O O O O Ta Ta O O O O Ta Ta O O O O Li Ta O O", "substrate_atoms": 162, "positions_from_the_learned_potential_A": [[5.37, 6.28, 7.29], [0.96, 2.48, 8.7], [0.59, 6.91, 7.67], [1.91, 6.71, 8.48], [6.45, 6.85, 8.21], [7.02, 2.24, 9.03], [6.21, 0.91, 8.74], [2.8, 0.4, 8.94], [2.41, 5.28, 8.9], [6.76, 6.01, 9.62], [6.08, 3.35, 9.7], [3.2, 2.93, 9.91], [2.87, 1.4, 10.24], [3.01, 4.48, 10.21], [6.02, 4.82, 10.41], [4.44, 5.11, 10.62], [4.16, 0.88, 11.07], [1.55, 1.1, 11.13], [1.93, 4.71, 11.38], [6.81, 4.72, 11.82], [6.63, 0.9, 11.95], [5.07, 0.9, 12.38], [0.64, 0.65, 12.4], [0.75, 5.07, 12.42], [0.88, 6.63, 12.82], [4.7, 7.08, 13.2], [4.78, 2.21, 13.28], [1.02, 1.55, 13.67], [0.94, 4.2, 13.75], [4.64, 4.65, 14.12], [4.66, 6.2, 14.54], [4.4, 3.12, 14.55], [1.32, 2.86, 14.56], [2.87, 2.88, 14.97], [3.32, 6.58, 15.35], [5.97, 6.49, 15.42], [5.31, 2.73, 15.82], [0.44, 2.82, 15.89], [0.89, 6.64, 16.27], [2.44, 6.62, 16.69], [6.88, 6.88, 16.7], [6.62, 2.44, 16.71], [6.64, 0.89, 17.12], [2.82, 0.44, 17.5], [2.73, 5.31, 17.57], [6.49, 5.97, 17.97], [6.58, 3.32, 18.04], [2.88, 2.87, 18.42], [2.86, 1.32, 18.84], [3.12, 4.4, 18.85], [6.2, 4.66, 18.85], [4.65, 4.64, 19.27], [4.2, 0.94, 19.65], [1.55, 1.02, 19.72], [2.21, 4.78, 20.12], [7.08, 4.7, 20.19], [6.63, 0.88, 20.57], [5.07, 1.11, 21.04], [0.65, 0.67, 20.99], [0.9, 5.06, 21.02], [0.87, 6.62, 21.43], [4.83, 7.17, 21.99], [4.89, 2.54, 21.86], [1.12, 1.57, 22.23], [0.94, 4.21, 22.39], [4.67, 4.87, 23.33], [4.44, 6.5, 23.42], [4.49, 3.22, 23.32], [1.36, 2.84, 23.18], [2.91, 2.96, 23.59], [2.89, 6.97, 23.67], [5.28, 7.15, 24.68], [5.36, 2.48, 24.51], [0.38, 2.63, 24.44], [0.3, 7.53, 24.49], [1.9, 7.49, 24.85], [6.55, 7.81, 25.47], [6.71, 1.87, 25.23], [6.62, 0.2, 25.33], [2.1, 0.91, 25.67], [6.89, 7.16, 26.92], [5.37, 13.8, 7.29], [0.96, 10.0, 8.7], [0.59, 14.43, 7.67], [1.91, 14.23, 8.48], [6.45, 14.37, 8.21], [7.02, 9.76, 9.03], [6.21, 8.42, 8.74], [2.8, 7.92, 8.94], [2.41, 12.8, 8.9], [6.76, 13.52, 9.62], [6.08, 10.87, 9.7], [3.2, 10.45, 9.91], [2.87, 8.92, 10.24], [3.01, 12.0, 10.21], [6.02, 12.34, 10.41], [4.44, 12.63, 10.62], [4.16, 8.39, 11.07], [1.55, 8.61, 11.13], [1.93, 12.23, 11.38], [6.81, 12.24, 11.82], [6.63, 8.42, 11.95], [5.07, 8.42, 12.38], [0.64, 8.17, 12.4], [0.75, 12.59, 12.42], [0.88, 14.15, 12.82], [4.7, 14.6, 13.2], [4.78, 9.73, 13.28], [1.02, 9.06, 13.67], [0.94, 11.71, 13.75], [4.64, 12.17, 14.12], [4.66, 13.72, 14.54], [4.4, 10.64, 14.55], [1.32, 10.38, 14.56], [2.87, 10.4, 14.97], [3.32, 14.09, 15.35], [5.97, 14.01, 15.42], [5.31, 10.25, 15.82], [0.44, 10.33, 15.89], [0.89, 14.16, 16.27], [2.44, 14.14, 16.69], [6.88, 14.39, 16.7], [6.62, 9.96, 16.71], [6.64, 8.41, 17.12], [2.82, 7.95, 17.5], [2.73, 12.82, 17.57], [6.49, 13.49, 17.97], [6.58, 10.84, 18.04], [2.88, 10.39, 18.42], [2.86, 8.84, 18.84], [3.12, 11.92, 18.85], [6.2, 12.18, 18.85], [4.65, 12.16, 19.27], [4.2, 8.46, 19.65], [1.55, 8.54, 19.72], [2.21, 12.3, 20.12], [7.08, 12.22, 20.19], [6.63, 8.4, 20.57], [5.09, 8.42, 20.99], [0.63, 8.14, 20.98], [0.9, 12.65, 20.95], [0.9, 14.18, 21.39], [4.59, 14.99, 22.08], [4.9, 9.84, 21.7], [0.96, 9.1, 22.22], [0.9, 11.8, 22.28], [4.36, 12.38, 22.12], [4.74, 13.68, 22.99], [4.32, 10.89, 22.74], [1.29, 10.44, 22.99], [2.87, 10.43, 23.2], [3.74, 13.67, 24.27], [6.29, 13.54, 23.47], [5.23, 10.93, 24.06], [0.37, 10.52, 24.3], [1.17, 13.61, 24.77], [2.64, 13.16, 25.32], [7.09, 13.71, 24.87], [6.51, 10.84, 25.0], [6.26, 9.44, 25.83], [2.19, 8.98, 25.38], [6.65, 12.32, 25.76], [4.4, 12.5, 48.71], [2.98, 9.69, 47.38], [3.98, 13.08, 47.15], [0.41, 13.16, 46.48], [2.15, 12.23, 46.73], [5.68, 14.07, 46.65], [4.53, 11.46, 45.94], [0.5, 10.03, 45.96], [2.33, 10.59, 45.84], [6.11, 10.49, 45.51], [3.26, 14.0, 44.87], [6.99, 12.22, 44.94], [2.35, 11.44, 44.05], [5.97, 9.64, 43.87], [3.11, 13.01, 43.25], [7.01, 12.98, 43.14], [1.17, 13.74, 43.07], [4.89, 12.14, 43.04], [3.72, 9.61, 42.26], [7.19, 11.4, 42.18], [1.52, 10.49, 41.92], [5.4, 10.48, 41.92], [6.32, 13.89, 41.47], [2.59, 12.25, 41.36], [5.16, 11.18, 40.2], [1.43, 9.55, 40.09], [2.34, 12.96, 39.64], [6.23, 12.95, 39.64], [0.55, 12.04, 39.38], [4.02, 13.83, 39.3], [2.88, 11.29, 38.56], [6.54, 9.69, 38.5], [0.73, 10.43, 38.41], [4.63, 10.46, 38.39], [1.75, 13.79, 37.66], [5.44, 12.06, 37.61], [0.79, 11.3, 36.69], [4.49, 9.57, 36.64], [1.61, 12.91, 35.91], [5.51, 12.94, 35.9], [7.21, 13.67, 35.8], [3.35, 12.07, 35.75], [2.22, 9.53, 35.01], [5.69, 11.32, 34.93], [0.01, 10.41, 34.67], [3.89, 10.41, 34.66], [4.81, 13.81, 34.22], [1.08, 12.18, 34.11], [3.65, 11.11, 32.94], [7.44, 9.48, 32.83], [0.83, 12.88, 32.39], [4.72, 12.87, 32.38], [6.56, 11.96, 32.12], [2.51, 13.76, 32.04], [1.38, 11.25, 31.27], [5.04, 9.67, 31.29], [6.75, 10.35, 31.13], [3.1, 10.35, 31.13], [0.3, 13.71, 30.39], [3.93, 11.98, 30.27], [6.79, 11.23, 29.4], [3.0, 9.46, 29.47], [0.14, 12.86, 28.73], [3.93, 12.81, 28.6], [5.7, 13.43, 28.36], [1.73, 11.95, 28.26], [0.87, 9.42, 27.69], [4.11, 11.26, 27.57], [5.43, 9.92, 27.52], [2.48, 10.17, 26.92], [3.16, 13.75, 26.8], [2.52, 11.58, 25.6], [4.4, 7.48, 48.71], [2.98, 4.68, 47.38], [3.98, 8.06, 47.15], [0.41, 8.15, 46.48], [2.15, 7.22, 46.73], [5.68, 9.05, 46.65], [4.53, 6.44, 45.94], [0.5, 5.02, 45.96], [2.33, 5.58, 45.84], [6.11, 5.47, 45.51], [3.26, 8.98, 44.87], [6.99, 7.21, 44.94], [2.35, 6.42, 44.05], [5.97, 4.63, 43.87], [3.11, 8.0, 43.25], [7.01, 7.97, 43.14], [1.17, 8.73, 43.07], [4.89, 7.12, 43.04], [3.72, 4.59, 42.26], [7.19, 6.39, 42.18], [1.52, 5.48, 41.92], [5.4, 5.47, 41.92], [6.32, 8.87, 41.47], [2.59, 7.24, 41.36], [5.16, 6.17, 40.2], [1.43, 4.54, 40.09], [2.34, 7.95, 39.64], [6.23, 7.94, 39.64], [0.55, 7.03, 39.38], [4.02, 8.82, 39.3], [2.88, 6.28, 38.56], [6.54, 4.68, 38.5], [0.73, 5.42, 38.41], [4.63, 5.44, 38.39], [1.75, 8.78, 37.66], [5.44, 7.05, 37.61], [0.79, 6.29, 36.69], [4.49, 4.56, 36.64], [1.61, 7.9, 35.91], [5.51, 7.92, 35.9], [7.21, 8.66, 35.8], [3.35, 7.06, 35.75], [2.22, 4.52, 35.01], [5.69, 6.31, 34.93], [0.01, 5.4, 34.67], [3.89, 5.39, 34.66], [4.81, 8.8, 34.22], [1.08, 7.17, 34.11], [3.65, 6.09, 32.94], [7.44, 4.47, 32.83], [0.83, 7.87, 32.39], [4.72, 7.86, 32.38], [6.56, 6.95, 32.12], [2.51, 8.74, 32.04], [1.38, 6.21, 31.32], [5.05, 4.6, 31.25], [6.75, 5.34, 31.14], [3.12, 5.35, 31.16], [0.3, 8.74, 30.42], [4.0, 6.98, 30.52], [6.88, 6.23, 29.44], [2.94, 4.49, 29.42], [0.15, 7.91, 28.65], [4.03, 7.86, 28.82], [5.76, 8.58, 28.83], [1.89, 7.04, 28.6], [0.68, 4.51, 27.76], [4.2, 6.24, 27.83], [6.04, 5.52, 27.79], [2.42, 5.36, 27.5], [3.79, 8.84, 27.15], [2.07, 6.29, 25.94], [4.4, 2.47, 48.71], [2.98, 14.7, 47.38], [3.98, 3.05, 47.15], [0.41, 3.14, 46.48], [2.15, 2.21, 46.73], [5.68, 4.04, 46.65], [4.53, 1.43, 45.94], [0.5, 0.01, 45.96], [2.33, 0.56, 45.84], [6.11, 0.46, 45.51], [3.26, 3.97, 44.87], [6.99, 2.19, 44.94], [2.35, 1.41, 44.05], [5.97, 14.65, 43.87], [3.11, 2.98, 43.25], [7.01, 2.96, 43.14], [1.17, 3.72, 43.07], [4.89, 2.11, 43.04], [3.72, 14.62, 42.26], [7.19, 1.37, 42.18], [1.52, 0.47, 41.92], [5.4, 0.46, 41.92], [6.32, 3.86, 41.47], [2.59, 2.23, 41.36], [5.16, 1.16, 40.2], [1.43, 14.56, 40.09], [2.34, 2.94, 39.64], [6.23, 2.93, 39.64], [0.55, 2.02, 39.38], [4.02, 3.81, 39.3], [2.88, 1.27, 38.56], [6.54, 14.71, 38.5], [0.73, 0.4, 38.41], [4.63, 0.43, 38.39], [1.75, 3.77, 37.66], [5.44, 2.04, 37.61], [0.79, 1.28, 36.69], [4.49, 14.58, 36.64], [1.61, 2.88, 35.91], [5.51, 2.91, 35.9], [7.21, 3.65, 35.8], [3.35, 2.04, 35.75], [2.22, 14.54, 35.01], [5.69, 1.3, 34.93], [0.01, 0.39, 34.67], [3.89, 0.38, 34.66], [4.81, 3.79, 34.22], [1.08, 2.16, 34.11], [3.65, 1.08, 32.94], [7.44, 14.49, 32.83], [0.83, 2.86, 32.39], [4.72, 2.85, 32.38], [6.56, 1.94, 32.12], [2.51, 3.73, 32.04], [1.37, 1.18, 31.29], [5.06, 14.65, 31.21], [6.76, 0.37, 31.14], [3.13, 0.33, 31.1], [0.21, 3.67, 30.38], [3.87, 1.96, 30.32], [6.8, 1.19, 29.41], [2.97, 14.46, 29.36], [7.51, 2.9, 28.57], [3.94, 2.83, 28.59], [5.63, 3.62, 28.58], [1.76, 2.06, 28.43], [0.59, 14.42, 27.66], [4.13, 1.21, 27.66], [6.16, 0.32, 27.64], [2.25, 0.46, 27.33], [3.33, 3.8, 26.98], [6.89, 2.18, 26.82]], "relaxed_positions_A": [[5.37, 6.28, 7.29], [0.96, 2.48, 8.7], [0.59, 6.91, 7.67], [1.91, 6.71, 8.48], [6.45, 6.85, 8.21], [7.02, 2.24, 9.03], [6.21, 0.91, 8.74], [2.8, 0.4, 8.94], [2.41, 5.28, 8.9], [6.76, 6.01, 9.62], [6.08, 3.35, 9.7], [3.2, 2.93, 9.91], [2.87, 1.4, 10.24], [3.01, 4.48, 10.21], [6.02, 4.82, 10.41], [4.44, 5.11, 10.62], [4.16, 0.88, 11.07], [1.55, 1.1, 11.13], [1.93, 4.71, 11.38], [6.81, 4.72, 11.82], [6.63, 0.9, 11.95], [5.07, 0.9, 12.38], [0.64, 0.65, 12.4], [0.75, 5.07, 12.42], [0.88, 6.63, 12.82], [4.7, 7.08, 13.2], [4.78, 2.21, 13.28], [1.02, 1.55, 13.67], [0.94, 4.2, 13.75], [4.64, 4.65, 14.12], [4.66, 6.2, 14.54], [4.4, 3.12, 14.55], [1.32, 2.86, 14.56], [2.87, 2.88, 14.97], [3.32, 6.58, 15.35], [5.97, 6.49, 15.42], [5.31, 2.73, 15.82], [0.44, 2.82, 15.89], [0.89, 6.64, 16.27], [2.44, 6.62, 16.69], [6.88, 6.88, 16.7], [6.62, 2.44, 16.71], [6.64, 0.89, 17.12], [2.82, 0.44, 17.5], [2.73, 5.31, 17.57], [6.49, 5.97, 17.97], [6.58, 3.32, 18.04], [2.88, 2.87, 18.42], [2.86, 1.32, 18.84], [3.12, 4.4, 18.85], [6.2, 4.66, 18.85], [4.65, 4.64, 19.27], [4.2, 0.94, 19.65], [1.55, 1.02, 19.72], [2.21, 4.78, 20.12], [7.08, 4.7, 20.19], [6.63, 0.88, 20.57], [5.08, 1.11, 21.03], [0.65, 0.68, 20.99], [0.9, 5.06, 21.02], [0.87, 6.61, 21.42], [4.82, 7.13, 21.97], [4.88, 2.52, 21.86], [1.11, 1.56, 22.23], [0.94, 4.19, 22.38], [4.66, 4.86, 23.34], [4.43, 6.49, 23.42], [4.48, 3.21, 23.33], [1.36, 2.84, 23.19], [2.91, 2.94, 23.59], [2.88, 6.97, 23.65], [5.29, 7.15, 24.65], [5.35, 2.46, 24.5], [0.36, 2.63, 24.44], [0.3, 7.53, 24.47], [1.89, 7.48, 24.83], [6.55, 7.81, 25.45], [6.7, 1.87, 25.23], [6.62, 0.2, 25.32], [2.02, 1.01, 25.73], [6.88, 7.15, 26.9], [5.37, 13.8, 7.29], [0.96, 10.0, 8.7], [0.59, 14.43, 7.67], [1.91, 14.23, 8.48], [6.45, 14.37, 8.21], [7.02, 9.76, 9.03], [6.21, 8.42, 8.74], [2.8, 7.92, 8.94], [2.41, 12.8, 8.9], [6.76, 13.52, 9.62], [6.08, 10.87, 9.7], [3.2, 10.45, 9.91], [2.87, 8.92, 10.24], [3.01, 12.0, 10.21], [6.02, 12.34, 10.41], [4.44, 12.63, 10.62], [4.16, 8.39, 11.07], [1.55, 8.61, 11.13], [1.93, 12.23, 11.38], [6.81, 12.24, 11.82], [6.63, 8.42, 11.95], [5.07, 8.42, 12.38], [0.64, 8.17, 12.4], [0.75, 12.59, 12.42], [0.88, 14.15, 12.82], [4.7, 14.6, 13.2], [4.78, 9.73, 13.28], [1.02, 9.06, 13.67], [0.94, 11.71, 13.75], [4.64, 12.17, 14.12], [4.66, 13.72, 14.54], [4.4, 10.64, 14.55], [1.32, 10.38, 14.56], [2.87, 10.4, 14.97], [3.32, 14.09, 15.35], [5.97, 14.01, 15.42], [5.31, 10.25, 15.82], [0.44, 10.33, 15.89], [0.89, 14.16, 16.27], [2.44, 14.14, 16.69], [6.88, 14.39, 16.7], [6.62, 9.96, 16.71], [6.64, 8.41, 17.12], [2.82, 7.95, 17.5], [2.73, 12.82, 17.57], [6.49, 13.49, 17.97], [6.58, 10.84, 18.04], [2.88, 10.39, 18.42], [2.86, 8.84, 18.84], [3.12, 11.92, 18.85], [6.2, 12.18, 18.85], [4.65, 12.16, 19.27], [4.2, 8.46, 19.65], [1.55, 8.54, 19.72], [2.21, 12.3, 20.12], [7.08, 12.22, 20.19], [6.63, 8.4, 20.57], [5.09, 8.4, 20.99], [0.63, 8.14, 20.97], [0.9, 12.66, 20.95], [0.9, 14.19, 21.39], [4.6, 14.98, 22.07], [4.9, 9.81, 21.74], [0.98, 9.09, 22.21], [0.9, 11.81, 22.29], [4.39, 12.36, 22.1], [4.75, 13.67, 22.97], [4.33, 10.89, 22.75], [1.3, 10.44, 22.99], [2.88, 10.46, 23.21], [3.75, 13.64, 24.25], [6.3, 13.53, 23.47], [5.21, 10.94, 24.09], [0.36, 10.51, 24.28], [1.18, 13.65, 24.77], [2.63, 13.14, 25.31], [7.1, 13.72, 24.87], [6.51, 10.84, 25.0], [6.27, 9.44, 25.84], [2.19, 8.96, 25.38], [6.68, 12.32, 25.76], [4.4, 12.48, 48.7], [2.98, 9.68, 47.37], [3.98, 13.06, 47.14], [0.41, 13.15, 46.47], [2.15, 12.22, 46.72], [5.68, 14.05, 46.65], [4.53, 11.44, 45.93], [0.5, 10.02, 45.96], [2.33, 10.58, 45.83], [6.11, 10.47, 45.51], [3.26, 13.98, 44.86], [6.99, 12.21, 44.93], [2.35, 11.42, 44.04], [5.97, 9.63, 43.86], [3.11, 12.99, 43.24], [7.01, 12.97, 43.13], [1.17, 13.73, 43.07], [4.89, 12.12, 43.04], [3.72, 9.59, 42.26], [7.19, 11.39, 42.18], [1.52, 10.48, 41.92], [5.4, 10.47, 41.91], [6.32, 13.87, 41.47], [2.59, 12.24, 41.36], [5.16, 11.17, 40.19], [1.43, 9.54, 40.08], [2.34, 12.95, 39.64], [6.23, 12.94, 39.63], [0.55, 12.03, 39.37], [4.02, 13.82, 39.29], [2.88, 11.28, 38.55], [6.54, 9.68, 38.5], [0.73, 10.42, 38.4], [4.63, 10.44, 38.39], [1.75, 13.78, 37.66], [5.44, 12.05, 37.6], [0.79, 11.29, 36.69], [4.49, 9.56, 36.64], [1.61, 12.9, 35.91], [5.51, 12.92, 35.89], [7.21, 13.66, 35.8], [3.35, 12.05, 35.74], [2.22, 9.52, 35.0], [5.69, 11.31, 34.92], [0.01, 10.4, 34.66], [3.89, 10.39, 34.66], [4.81, 13.8, 34.21], [1.08, 12.17, 34.1], [3.65, 11.09, 32.94], [7.44, 9.46, 32.83], [0.83, 12.87, 32.38], [4.72, 12.86, 32.38], [6.56, 11.95, 32.12], [2.51, 13.74, 32.04], [1.37, 11.23, 31.27], [5.05, 9.67, 31.27], [6.76, 10.34, 31.12], [3.11, 10.34, 31.12], [0.28, 13.69, 30.38], [3.91, 11.97, 30.25], [6.78, 11.22, 29.38], [2.99, 9.45, 29.45], [0.12, 12.86, 28.71], [3.9, 12.81, 28.58], [5.67, 13.44, 28.35], [1.72, 11.96, 28.25], [0.87, 9.41, 27.69], [4.1, 11.26, 27.55], [5.48, 9.97, 27.59], [2.47, 10.16, 26.91], [3.14, 13.75, 26.78], [2.47, 11.57, 25.59], [4.4, 7.47, 48.7], [2.98, 4.66, 47.37], [3.98, 8.05, 47.14], [0.41, 8.13, 46.47], [2.15, 7.21, 46.72], [5.68, 9.04, 46.65], [4.53, 6.43, 45.93], [0.5, 5.01, 45.96], [2.33, 5.56, 45.83], [6.11, 5.46, 45.51], [3.26, 8.97, 44.86], [6.99, 7.19, 44.93], [2.35, 6.41, 44.04], [5.97, 4.62, 43.86], [3.11, 7.98, 43.24], [7.01, 7.95, 43.13], [1.17, 8.72, 43.07], [4.89, 7.11, 43.04], [3.72, 4.58, 42.26], [7.19, 6.37, 42.18], [1.52, 5.46, 41.92], [5.4, 5.46, 41.91], [6.32, 8.86, 41.47], [2.59, 7.23, 41.36], [5.16, 6.16, 40.19], [1.43, 4.53, 40.08], [2.34, 7.93, 39.64], [6.23, 7.93, 39.63], [0.55, 7.02, 39.37], [4.02, 8.81, 39.29], [2.88, 6.27, 38.55], [6.54, 4.67, 38.5], [0.73, 5.4, 38.4], [4.63, 5.43, 38.39], [1.75, 8.76, 37.66], [5.44, 7.04, 37.6], [0.79, 6.28, 36.69], [4.49, 4.55, 36.64], [1.61, 7.88, 35.91], [5.51, 7.91, 35.89], [7.21, 8.65, 35.8], [3.35, 7.04, 35.74], [2.22, 4.51, 35.0], [5.69, 6.3, 34.92], [0.01, 5.39, 34.66], [3.89, 5.38, 34.66], [4.81, 8.79, 34.21], [1.08, 7.15, 34.1], [3.65, 6.08, 32.94], [7.44, 4.45, 32.83], [0.83, 7.86, 32.38], [4.72, 7.85, 32.38], [6.56, 6.94, 32.12], [2.51, 8.73, 32.04], [1.39, 6.19, 31.32], [5.05, 4.59, 31.24], [6.76, 5.33, 31.14], [3.13, 5.35, 31.16], [0.3, 8.72, 30.41], [3.99, 6.96, 30.5], [6.88, 6.21, 29.44], [2.93, 4.49, 29.41], [0.14, 7.88, 28.64], [4.02, 7.85, 28.79], [5.76, 8.56, 28.82], [1.89, 7.02, 28.58], [0.68, 4.49, 27.75], [4.21, 6.23, 27.8], [6.05, 5.5, 27.76], [2.42, 5.35, 27.49], [3.81, 8.84, 27.13], [2.07, 6.27, 25.91], [4.4, 2.46, 48.7], [2.98, 14.69, 47.37], [3.98, 3.04, 47.14], [0.41, 3.12, 46.47], [2.15, 2.2, 46.72], [5.68, 4.03, 46.65], [4.53, 1.42, 45.93], [0.5, -0.0, 45.96], [2.33, 0.55, 45.83], [6.11, 0.45, 45.51], [3.26, 3.96, 44.86], [6.99, 2.18, 44.93], [2.35, 1.4, 44.04], [5.97, 14.64, 43.86], [3.11, 2.97, 43.24], [7.01, 2.94, 43.13], [1.17, 3.71, 43.07], [4.89, 2.1, 43.04], [3.72, 14.6, 42.26], [7.19, 1.36, 42.18], [1.52, 0.45, 41.92], [5.4, 0.44, 41.91], [6.32, 3.85, 41.47], [2.59, 2.22, 41.36], [5.16, 1.15, 40.19], [1.43, 14.55, 40.08], [2.34, 2.92, 39.64], [6.23, 2.91, 39.63], [0.55, 2.0, 39.37], [4.02, 3.79, 39.29], [2.88, 1.26, 38.55], [6.54, 14.69, 38.5], [0.73, 0.39, 38.4], [4.63, 0.42, 38.39], [1.75, 3.75, 37.66], [5.44, 2.02, 37.6], [0.79, 1.27, 36.69], [4.49, 14.57, 36.64], [1.61, 2.87, 35.91], [5.51, 2.9, 35.89], [7.21, 3.64, 35.8], [3.35, 2.03, 35.74], [2.22, 14.53, 35.0], [5.69, 1.29, 34.92], [0.01, 0.38, 34.66], [3.89, 0.37, 34.66], [4.81, 3.77, 34.21], [1.08, 2.14, 34.1], [3.65, 1.07, 32.94], [7.44, 14.48, 32.83], [0.83, 2.85, 32.38], [4.72, 2.84, 32.38], [6.56, 1.93, 32.12], [2.51, 3.72, 32.04], [1.37, 1.16, 31.29], [5.06, 14.64, 31.2], [6.77, 0.36, 31.14], [3.14, 0.33, 31.1], [0.21, 3.66, 30.38], [3.88, 1.95, 30.33], [6.79, 1.19, 29.41], [2.97, 14.45, 29.36], [7.5, 2.89, 28.57], [3.93, 2.84, 28.6], [5.63, 3.63, 28.6], [1.76, 2.05, 28.46], [0.59, 14.42, 27.66], [4.13, 1.21, 27.67], [6.08, 0.35, 27.64], [2.25, 0.47, 27.34], [3.31, 3.78, 26.98], [6.86, 2.18, 26.82]], "largest_force_eV_per_A": 0.022}, "notes_on_the_results": {"warnings": ["Alone, the slab of SiO₂ has states deep in its gap, as a face that isn't fully reconstructed does. Its bare levels, the dipole and the work may therefore be far from a real surface's, and so may the line-up where the crystals hardly bond.", "LiTa₃O₈'s bare levels, and so the dipole, are those of its partly filled plane, and may be far from a real surface's. So may the line-up, where the crystals hardly bond.", "The joined cell has rearranged, moving an atom of O in SiO₂ by 1.4 Å and an atom of O in LiTa₃O₈ by 3.2 Å, and another search could end elsewhere.", "The crystals have begun to react or mix, and the values include that. These atoms have lost at least half of their shortest bonds to their own crystal, and are bonded to the other: 1 O of SiO₂ (from Si to Ta).", "Alone, the slab of SiO₂ has rearranged, moving an atom of O by 2.1 Å. Its bare levels are that slab's, and the work is measured against it.", "The method joins the film to the table's slab again only where under 0.5 J/m² of work is left, so this joined cell is the search's own, and may not be the lowest. A lower one would have a higher work, and could have another line-up and dipole.", "The comparison with measurements had each search's own bare slabs and joined cell, so it doesn't test a work that is found this way."], "why_null": "Values of bare_ionisation_energy_eV, bare_electron_affinity_eV and interface_dipole_eV that aren't known to be sound are left out."}, "run_times": ["structure search with the learned potential PET-MAD and D3 (378 atoms): 2,737 s on 16 vCPUs (Intel Xeon).", "r²SCAN+rVV10 potentials and edges of a bulk crystal in our DFT code, 2 runs (24 to 36 atoms): 10 to 17 s each on 16 vCPUs (AMD EPYC, Intel Xeon).", "HSE06 band edges of a bulk crystal in our DFT code, 2 runs (24 to 36 atoms): 9 to 12 s each on 60 vCPUs (AMD EPYC).", "r²SCAN+rVV10 relaxation of a slab in our DFT code, 7 runs (162 to 378 atoms): 241 to 2,028 s each on 16 vCPUs (Intel Xeon).", "r²SCAN+rVV10 single point of a slab in our DFT code, 3 runs (378 atoms): 300 to 509 s each on 60 vCPUs (Intel Xeon).", "r²SCAN+rVV10 single point of a slab in our DFT code, 4 runs (162 to 216 atoms): 124 to 264 s each on 16 vCPUs (Intel Xeon).", "r²SCAN+rVV10 single point of the table's slab in our DFT code (162 atoms): 101 s on 16 vCPUs (AMD EPYC).", "HSE06 band edges of SiO₂, at listed points and over the zone, in our DFT code (36 atoms): 16 s on 16 vCPUs (AMD EPYC).", "HSE06 band edges of LiTa₃O₈, at listed points and over the zone, in our DFT code (24 atoms): 21 s on 16 vCPUs (AMD EPYC)."]}